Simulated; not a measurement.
{"series": "Pairs of a vacancy of O with a defect on a site of Hf in polar Hf0.5Zr0.5O2 with its cations ordered, at the charge -1", "what_changes": "the partner", "about": "These values are gathered from the members' own records, and the series may have further members that aren't given here. A pair of members is compared in the methods that have both. The methods disagree on it if two put it in opposite orders, each by more than any stated margin, and it's otherwise too close to tell if one is within that margin. Signs are counted likewise. A percentage is null where the mean size is within the margin. Agreement between methods doesn't show that they're right.", "quantities": [{"quantity": "the relaxation volume with the Fermi level tied to the valence band's edge, in Å³", "methods_and_checks": ["Plane-wave PAW DFT, from supercells' stresses, with each method on its own lattice. Against measurements, and as a share of their mean size, HSE06 missed the volumes of 12 dopants in Si, Ge, GaAs and diamond by 20% on average, the pressure shifts of 16 levels in Si, Ge, GaAs and InP by 19%, and the traceless dipoles of 6 defects in Si and diamond by 26%, with every clear sign right. Most of those levels' shifts are largely the band's own. No other host was checked, and so no oxide or nitride."], "members": [{"member": "Al on a site of Hf", "HSE06": -6.0, "DD-r²SCAN": -6.0, "r²SCAN": -5.9}, {"member": "Ga on a site of Hf", "HSE06": 1.4, "DD-r²SCAN": 0.8, "r²SCAN": 1.1}, {"member": "La on a site of Hf", "HSE06": 10.1, "DD-r²SCAN": 10.4, "r²SCAN": 10.4}, {"member": "Mg on a site of Hf", "HSE06": 0.5, "DD-r²SCAN": 0.6, "r²SCAN": 0.6}, {"member": "Sc on a site of Hf", "HSE06": -1.4, "DD-r²SCAN": -1.1, "r²SCAN": -1.3}, {"member": "Si on a site of Hf", "HSE06": 2.8, "DD-r²SCAN": 3.0, "r²SCAN": 2.9}, {"member": "Sr on a site of Hf", "HSE06": 9.6, "DD-r²SCAN": 9.7, "r²SCAN": 9.9}, {"member": "Y on a site of Hf", "HSE06": 5.0, "DD-r²SCAN": 5.3, "r²SCAN": 5.2}], "agreement": {"margin": 0.7, "all methods": {"on_each_member's_sign": {"agree": 7, "disagree": 0, "too_close_to_tell": 1}, "on_each_pair's_order": {"agree": 26, "disagree": 0, "too_close_to_tell": 2}}, "DD-r²SCAN against HSE06": {"on_each_member's_sign": {"agree": 7, "disagree": 0, "too_close_to_tell": 1}, "on_each_pair's_order": {"agree": 26, "disagree": 0, "too_close_to_tell": 2}, "mean_difference": 0.0875, "mean_absolute_difference_as_percent_of_the_mean_size": 5.2, "mean_absolute_difference_in_changes_between_members_as_percent_of_their_mean_size": 4.7}, "r²SCAN against HSE06": {"on_each_member's_sign": {"agree": 7, "disagree": 0, "too_close_to_tell": 1}, "on_each_pair's_order": {"agree": 26, "disagree": 0, "too_close_to_tell": 2}, "mean_difference": 0.113, "mean_absolute_difference_as_percent_of_the_mean_size": 4.1, "mean_absolute_difference_in_changes_between_members_as_percent_of_their_mean_size": 3.0}}}]}